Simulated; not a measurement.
{"series": "Local modes of H_i in silicon, by charge", "what_changes": "the charge", "about": "These values are gathered from the members' own records, and the series may have further members that aren't given here. A pair of members is compared in the methods that have both. The methods disagree on it if two put it in opposite orders, each by more than any stated margin, and it's otherwise too close to tell if one is within that margin. Signs are counted likewise. A percentage is null where the mean size is within the margin. Agreement between methods doesn't show that they're right.", "quantities": [{"quantity": "the harmonic wavenumber of the highest local vibrational mode of the defect's light atoms and their neighbours, in cm⁻¹", "methods_and_checks": ["Plane-wave PAW DFT in VASP, by finite displacements, in cells of 64 to 224 sites. Each method relaxes the defect itself, on one fixed lattice. A mode counts as local only outside the host's phonon bands, so a defect with none may still vibrate faster than one whose mode lies in a gap between them. Another method's value is for the mode that is highest in r²SCAN, though it may not be that method's own highest. It's r²SCAN's value times their ratio, which may be from a smaller cell or fewer k-points. A small v is a vacancy. For modes of H, r²SCAN passed a check against 43 measured lines, mostly stretches, in Si, Ge, III–V and II–VI compounds and oxides. Taking the anharmonic fundamental where one is given, it was 3.3% off on average and 12% at worst, and its changes between defects in one host were 15% off, with the right sign in all 61 that were over 3%. Ten of those stretches have only a harmonic value, which was 5% too high on average. With the same anharmonic shifts, HSE06 was about 4% off (mostly too high), PBEsol 6% (mostly too low) and RPBE 3%."], "members": [{"member": "-1", "note": "In r²SCAN it lies 114% above the host's phonon bands. The light atom with the largest share is H (98%), which is nearest to Si at 1.68 Å. It's sensitive to the cell's size.", "r²SCAN": 1109.0, "PBEsol": 927.0, "RPBE": 987.0}, {"member": "+1", "note": "In r²SCAN it lies 308% above the host's phonon bands. The light atom with the largest share is H (99%), which is nearest to Si at 1.58 Å and Si at 1.58 Å.", "r²SCAN": 2118.0, "HSE06": 2128.0, "PBEsol": 2044.0, "RPBE": 2055.0}], "agreement": {"margin": 10.0, "all methods": {"on_each_member's_sign": {"agree": 2, "disagree": 0}, "on_each_pair's_order": {"agree": 1, "disagree": 0}}, "PBEsol against r²SCAN": {"on_each_member's_sign": {"agree": 2, "disagree": 0}, "on_each_pair's_order": {"agree": 1, "disagree": 0}, "mean_difference": -128.0, "mean_absolute_difference_as_percent_of_the_mean_size": 7.9, "mean_absolute_difference_in_changes_between_members_as_percent_of_their_mean_size": 10.7}, "RPBE against r²SCAN": {"on_each_member's_sign": {"agree": 2, "disagree": 0}, "on_each_pair's_order": {"agree": 1, "disagree": 0}, "mean_difference": -92.5, "mean_absolute_difference_as_percent_of_the_mean_size": 5.7, "mean_absolute_difference_in_changes_between_members_as_percent_of_their_mean_size": 5.8}}}]}